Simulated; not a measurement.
{"material": "amorphous Si₇₁Sr₁₉Ta₁₀ oxynitride with 33% N", "family": "silicate, aluminate and oxynitride glasses", "design": {"Al": 0, "Mg": 0, "Sr": 19, "La": 0, "Y": 0, "Sc": 0, "Ta": 10, "Ti": 0, "nitrogen": 33}, "nominal_atomic_percent": {"Si": 27.34, "Sr": 7.32, "Ta": 3.85, "O": 41.2, "N": 20.29}, "method": "One small cell of this glass, which a learned potential quenched from the melt. r²SCAN in the DFT code relaxed the atoms without spin, in a cell whose volume the potential had set, and HSE06 was run on the result. A gap lies between a cell's highest filled and lowest empty levels at Γ, so tail and defect states count. The formation energy is from the elements' crystals and O₂ and N₂ molecules, with no correction. The quench is many orders of magnitude faster than any real melt's, and the glass has no hydrogen or pores, so a deposited film may be denser or lighter. This composition may crystallise, unmix or lose nitrogen when it is really melted.", "check_against_measurements": "None of these values has been checked against measurements.", "atoms_in_the_cell": {"N": 17, "O": 34, "Si": 23, "Sr": 6, "Ta": 3}, "shows_crystalline_order": false, "formation_energy_ev_per_atom": -2.297, "r2scan_gap_ev": 2.781, "hse06_gap_ev": 3.768, "relaxation": {"converged": true, "steps": 7, "energy_change_ev": -0.174, "largest_force_left_ev_per_angstrom": 0.039}, "structure_from_the_learned_potential": {"cubic_cell_side_angstrom": 10.509, "positions_angstrom": {"N": [[2.111, 4.524, 0.826], [7.075, 8.222, 3.492], [1.978, 3.061, 5.978], [0.765, 4.727, 7.5], [7.153, 1.646, 10.124], [9.351, 4.002, 9.361], [6.649, 6.835, 8.73], [3.552, 9.052, 2.999], [0.102, 5.412, 2.019], [9.46, 6.825, 4.275], [9.52, 0.642, 10.176], [7.475, 7.728, 6.159], [5.815, 2.554, 5.71], [0.267, 1.146, 4.801], [1.742, 5.909, 5.039], [4.792, 8.742, 9.22], [4.125, 5.302, 9.529]], "O": [[7.818, 1.997, 7.444], [0.644, 7.971, 6.264], [4.47, 5.949, 6.66], [3.307, 9.559, 7.129], [1.992, 7.345, 1.32], [6.403, 2.875, 3.102], [1.059, 8.238, 3.647], [9.571, 0.378, 2.601], [2.488, 3.171, 8.826], [1.909, 1.686, 0.614], [7.211, 5.11, 7.083], [7.615, 9.926, 1.364], [1.296, 9.809, 1.516], [2.905, 1.143, 4.034], [9.262, 6.495, 8.021], [4.286, 2.725, 0.024], [1.779, 3.276, 3.322], [7.956, 5.01, 2.712], [4.176, 0.777, 1.619], [10.391, 2.719, 1.653], [9.089, 9.541, 4.892], [0.263, 1.961, 7.984], [7.501, 9.425, 9.38], [7.944, 1.357, 4.451], [8.823, 7.38, 1.652], [0.609, 6.213, 9.774], [6.428, 4.037, 0.669], [5.4, 0.659, 7.736], [6.465, 7.82, 0.697], [5.266, 5.19, 2.792], [5.392, 0.446, 3.907], [5.782, 3.258, 8.503], [3.421, 0.482, 9.421], [10.211, 4.046, 4.942]], "Si": [[3.922, 0.184, 3.135], [2.008, 8.656, 2.431], [0.944, 4.612, 5.736], [6.339, 1.731, 4.32], [4.274, 10.057, 8.348], [9.211, 6.163, 2.693], [7.859, 0.121, 10.44], [3.407, 1.253, 0.302], [10.164, 5.324, 8.687], [3.138, 4.052, 10.034], [1.389, 3.118, 7.629], [1.153, 6.014, 0.801], [6.163, 2.027, 7.261], [8.268, 8.083, 4.716], [6.328, 8.28, 9.584], [0.942, 3.878, 2.035], [0.624, 7.192, 4.844], [6.502, 4.311, 2.294], [9.36, 0.499, 4.21], [7.503, 8.369, 1.895], [7.762, 6.679, 7.399], [5.999, 2.845, 10.152], [1.589, 2.091, 4.525]], "Sr": [[8.018, 4.062, 5.132], [3.927, 4.38, 4.708], [2.445, 7.05, 7.641], [4.398, 6.841, 1.277], [0.913, 10.232, 6.709], [5.218, 8.546, 5.192]], "Ta": [[0.196, 0.858, 1.181], [5.453, 5.405, 8.122], [9.014, 2.251, 8.948]]}}, "structure_relaxed_by_dft": {"cubic_cell_side_angstrom": 10.509, "positions_angstrom": {"N": [[2.11, 4.535, 0.848], [7.096, 8.216, 3.505], [1.976, 3.072, 5.971], [0.728, 4.716, 7.474], [7.114, 1.619, 10.143], [9.328, 3.973, 9.322], [6.647, 6.871, 8.717], [3.554, 9.041, 2.968], [0.118, 5.411, 2.044], [9.474, 6.817, 4.28], [9.504, 0.658, 10.215], [7.516, 7.765, 6.175], [5.821, 2.525, 5.706], [0.28, 1.143, 4.788], [1.759, 5.888, 5.036], [4.79, 8.768, 9.28], [4.085, 5.304, 9.485]], "O": [[7.807, 1.991, 7.453], [0.662, 7.957, 6.235], [4.527, 6.015, 6.675], [3.276, 9.551, 7.172], [1.986, 7.349, 1.285], [6.389, 2.898, 3.113], [1.069, 8.21, 3.624], [9.572, 0.351, 2.597], [2.46, 3.184, 8.837], [1.896, 1.708, 0.624], [7.193, 5.135, 7.068], [7.613, 9.925, 1.394], [1.294, 9.824, 1.515], [2.904, 1.127, 4.017], [9.262, 6.487, 8.013], [4.268, 2.739, 0.036], [1.823, 3.288, 3.339], [7.952, 5.023, 2.701], [4.172, 0.777, 1.611], [10.4, 2.721, 1.717], [9.131, 9.541, 4.894], [0.252, 1.969, 7.961], [7.502, 9.446, 9.388], [7.938, 1.328, 4.434], [8.848, 7.384, 1.649], [0.594, 6.185, 9.781], [6.411, 4.044, 0.658], [5.394, 0.641, 7.737], [6.484, 7.813, 0.709], [5.27, 5.221, 2.768], [5.397, 0.436, 3.883], [5.791, 3.255, 8.509], [3.405, 0.503, 9.427], [10.205, 4.039, 4.897]], "Si": [[3.927, 0.173, 3.123], [1.998, 8.661, 2.413], [0.934, 4.587, 5.692], [6.344, 1.723, 4.304], [4.254, 10.052, 8.374], [9.214, 6.164, 2.697], [7.845, 0.119, 10.472], [3.385, 1.26, 0.31], [10.15, 5.316, 8.679], [3.132, 4.051, 10.05], [1.388, 3.13, 7.617], [1.14, 6.01, 0.811], [6.155, 2.001, 7.263], [8.293, 8.08, 4.719], [6.332, 8.306, 9.606], [0.959, 3.878, 2.071], [0.636, 7.173, 4.823], [6.505, 4.327, 2.286], [9.37, 0.49, 4.212], [7.517, 8.362, 1.908], [7.768, 6.693, 7.393], [5.999, 2.833, 10.16], [1.611, 2.079, 4.523]], "Sr": [[8.026, 4.051, 5.147], [3.938, 4.422, 4.705], [2.431, 7.014, 7.59], [4.394, 6.878, 1.215], [0.844, 10.197, 6.711], [5.26, 8.533, 5.237]], "Ta": [[0.186, 0.871, 1.217], [5.486, 5.421, 8.137], [9.026, 2.221, 8.927]]}}, "run_times": ["a learned potential's quench at 7 K/ps in LAMMPS, 4 melts to a run, 4 runs (399 to 403 atoms): 3,871 to 4,045 s each on 4 vCPUs (AMD EPYC).", "a learned potential's quench of 6 small cells in LAMMPS (83 atoms): 432 s on 4 vCPUs (AMD EPYC).", "r²SCAN relaxation, 6 runs (78 to 83 atoms): 39 to 71 s each on 16 vCPUs (Intel Xeon).", "r²SCAN single point, 6 runs (78 to 83 atoms): 8 to 17 s each on 16 vCPUs (Intel Xeon).", "HSE06 single point, 6 runs (78 to 83 atoms): 21 to 41 s each on 16 vCPUs (Intel Xeon)."]}